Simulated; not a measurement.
{"material": "Fm-3m ThN(100) on P6₃mc CdSe(11-20)", "family": "metals on semiconductors and insulators", "design": {"substrate": "CdSe", "film": "ThN", "fit": 1}, "method": "One abrupt interface between two stoichiometric slabs in vacuum, at 0 K, with the film strained to the substrate. Indices are on the axes of each space group's standard setting. Each crystal was relaxed beforehand in r²SCAN+rVV10 in VASP. The learned potential PET-MAD ranked its faces and endings, and with D3 chose the arrangement, and but for magnetic metals and some other magnets set the film's thinning and inner displacements and each slab's far face, which DFT holds as they are. r²SCAN+rVV10 in our DFT code (PAW, 480 eV, dipole correction) relaxed up to 6 Å on each side of the interface, and the same atoms of each slab alone, for up to three pairs of endings. The values are those of the pair with the highest work of separation less the cost of its two cuts, which is the potential's less what the bare slabs gain in DFT. Band edges are those of the unstrained bulk crystals in HSE06, plus any spin–orbit shift from r²SCAN in VASP, lined up by the atoms' potentials in each slab's middle, and followed to the interface along any field there.", "check_against_measurements": {"summary": "The barriers were compared with published measurements on 249 pairs, whatever face was measured and with a pair's two barriers related by its measured gap, and were 0.45 eV off for electrons and 0.53 for holes (root mean square), with the largest misses on wide gaps. Their differences between two substrates under one metal beat predicting none, though for electrons only narrowly without the gaps of over 5 eV, but those between two metals on one substrate didn't: they were 0.44 eV off against 0.38, though 70% of those measured at 0.2 eV or more had the right sign. The works were compared with those of 62 pairs, mostly from liquid drops on ceramics or glass and then raised by 28% (the median by which the solid metals' calculated surface energies exceed their liquids' measured surface tensions), and were 0.76 J/m² too high on average, most of all on nitrides, SiC and diamond, and their differences were worse than predicting none (1.04 against 0.54 J/m²). The dipole is unchecked. Where two metals' barriers were calculated to differ by 0.65 eV or more, the measured difference was typically a third of that, so a ranking of metals is the calculation's, and may not hold in real contacts. The 25 electron barriers that were calculated at 0.6 eV or less, with 1.5 eV or more for holes, were 0.5 eV too low on average. About a fifth of the library was added after this comparison: most of its magnets, ordered alloys and semimetals, every crystal of over 24 atoms, and those with Pr, Nd or a noble gas. Eleven electron barriers with those metals, seven of them Cr's, were then 0.77 eV off, or 0.43 without Cr on BN, which was 2.2 eV too low. Three more were stopped unfinished.", "properties": {"electron barrier": {"bar": "missed, with an error in a change of substrate of 0.63 eV, against a bar of 0.40 and 1.31 for predicting no change", "least_change_taken_as_resolved": "0.65 eV"}, "hole barrier": {"bar": "missed, with an error in a change of substrate of 0.80 eV, against a bar of 0.40 and 1.71 for predicting no change", "least_change_taken_as_resolved": "0.8 eV"}}, "failed": {"a barrier's change between two metals on one substrate": "an error of 0.44 eV, against a bar of 0.40 and 0.38 for predicting no change", "work of separation": "an error in a change of 1.04 J/m², against a bar of 0.45 and 0.54 for predicting no change"}}, "known_limit": "Against measurements of liquid metals on crystals with a gap, this method's works of separation did worse than predicting no change. They are those of ideal, clean faces, and can be many times the measured ones, above all on diamond, SiC and nitrides.", "warnings": ["Nothing tests how far the two crystals would react in time, or whether this interface could be grown. Other faces, endings or oxygen contents can give very different values."], "substrate": {"formula": "CdSe", "space_group": "P6_3mc", "lattice_lengths_A": [4.328, 4.328, 7.049], "face": "(11-20)", "cells_in_the_ending": 1, "outer_planes_before_relaxing": "Cd₂Se₂, Cd₂Se₂ at 2.2 Å", "on_the_relaxed_bare_face": "each element's outermost atom lies at a depth of 0.0 Å for Se and 0.7 Å for Cd", "hse06_gap_eV": 1.46, "r2scan_rvv10_gap_without_spin_orbit_coupling_eV": 1.08, "spin_orbit_coupling_included": true, "bare_ionisation_energy_eV": 6.15, "bare_electron_affinity_eV": 4.69}, "film": {"formula": "ThN", "space_group": "Fm-3m", "lattice_lengths_A": [5.16, 5.16, 5.16], "face": "(100)", "cells_in_the_ending": 1, "outer_planes_before_relaxing": "ThN, ThN at 2.6 Å", "on_the_relaxed_bare_face": "each element's outermost atom lies at a depth of 0.0 Å for N and 0.0 Å for Th", "note": "The lattice lengths are the unstrained crystal's, and the bare levels the strained film's.", "bare_work_function_eV": 2.46}, "fit": "4 cells of ThN(100) on 1 of CdSe(11-20), with [01-1] along [0001], in 52.8 Å² and 84 atoms; the film is strained by +2.7% and −3.4% in the plane and +0.4% along its normal", "values": {"electron_barrier_eV": 0.33, "hole_barrier_eV": 1.13, "work_of_separation_J_per_m2": 1.36, "shortest_distance_across_A": 3.05, "interface_dipole_eV": -2.56}, "standard_errors": {}, "definitions": {"electron_barrier_eV": "The substrate's conduction edge less the Fermi level.", "hole_barrier_eV": "The Fermi level less the substrate's valence edge.", "work_of_separation_J_per_m2": "The energy to part the interface into two relaxed slabs, with the film still strained.", "shortest_distance_across_A": "The shortest distance between an atom of the substrate and one of the film.", "interface_dipole_eV": "How far joining raises the film's levels against the substrate's, from where a common vacuum level puts them."}, "search": ["the learned potential PET-MAD, with D3's dispersion, relaxed 32 placings, and has a work of separation of 1.12 J/m² for this one", "CdSe ends, before relaxing and in one cell of its face, in Cd₂Se₂, Cd₂Se₂ at 2.2 Å", "ThN ends, before relaxing and in one cell of its face, in ThN, ThN at 2.6 Å"], "other_endings": [], "bonding": "shortest distance across 3.05 Å (Th–Se, the film's atom first); contacts within 1.17 times their covalent radii and 0.7 Å of both atoms' shortest: Th–Se 7.6 per nm² at 3.05–3.11 Å, Th–Cd 7.6 per nm² at 3.24–3.30 Å", "structure": {"cell_A": [[7.049, 0.0, 0.0], [0.0, 7.497, 0.0], [0.0, 0.0, 48.0]], "symbols": "Cd Cd Se Se Cd Cd Se Se Cd Cd Se Se Cd Cd Se Se Cd Cd Se Se Cd Cd Se Se Cd Cd Se Se Cd Cd Se Se Cd Cd Se Se Cd Cd Se Se Cd Cd Se Se Th N Th N Th N Th N Th N Th N Th N Th N Th N Th N Th N Th N Th N Th N Th N Th N Th N Th N Th N Th N", "substrate_atoms": 44, "positions_from_the_learned_potential_A": [[6.67, 4.56, 7.28], [3.14, 2.93, 7.29], [4.26, 5.13, 6.59], [0.74, 2.36, 6.59], [7.03, 1.24, 8.83], [3.5, 6.25, 8.83], [4.35, 1.27, 8.93], [0.82, 6.22, 8.92], [7.02, 4.98, 11.11], [3.49, 2.51, 11.11], [4.36, 5.01, 11.04], [0.84, 2.48, 11.04], [7.05, 1.25, 13.23], [3.52, 6.25, 13.23], [4.39, 1.25, 13.23], [0.87, 6.25, 13.23], [7.05, 5.0, 15.39], [3.52, 2.5, 15.39], [4.39, 5.0, 15.39], [0.87, 2.5, 15.39], [7.05, 1.25, 17.55], [3.52, 6.25, 17.55], [4.39, 1.25, 17.55], [0.87, 6.25, 17.55], [7.05, 5.0, 19.72], [3.52, 2.5, 19.72], [4.39, 5.0, 19.72], [0.87, 2.5, 19.72], [7.05, 1.25, 21.88], [3.52, 6.25, 21.88], [4.39, 1.25, 21.88], [0.87, 6.25, 21.88], [7.0, 4.91, 23.95], [3.48, 2.57, 23.96], [4.37, 5.05, 24.1], [0.84, 2.44, 24.1], [7.05, 1.11, 26.25], [3.54, 6.39, 26.23], [4.41, 1.37, 26.12], [0.89, 6.15, 26.09], [0.46, 5.01, 28.41], [3.98, 2.5, 28.46], [4.19, 5.34, 28.6], [0.64, 2.15, 28.62], [2.32, 1.83, 41.41], [4.08, 7.46, 41.33], [4.08, 7.45, 38.89], [2.32, 1.83, 39.03], [2.32, 1.83, 36.38], [4.08, 7.45, 36.38], [4.08, 7.45, 33.84], [2.33, 1.82, 33.75], [2.3, 1.76, 31.18], [4.05, 7.48, 31.46], [5.85, 1.83, 41.41], [0.56, 7.46, 41.33], [0.56, 7.45, 38.89], [5.85, 1.83, 39.03], [5.84, 1.83, 36.38], [0.56, 7.45, 36.38], [0.56, 7.44, 33.84], [5.83, 1.83, 33.73], [5.86, 1.85, 31.15], [0.53, 7.44, 31.46], [2.32, 5.57, 41.41], [4.08, 3.71, 41.33], [4.08, 3.7, 38.89], [2.32, 5.58, 39.03], [2.32, 5.58, 36.38], [4.08, 3.7, 36.38], [4.08, 3.69, 33.85], [2.31, 5.58, 33.73], [2.34, 5.53, 31.13], [4.07, 3.74, 31.52], [5.85, 5.57, 41.41], [0.56, 3.71, 41.33], [0.56, 3.7, 38.89], [5.85, 5.58, 39.03], [5.84, 5.58, 36.38], [0.56, 3.7, 36.38], [0.55, 3.7, 33.85], [5.86, 5.59, 33.76], [5.83, 5.61, 31.17], [0.52, 3.74, 31.53]], "relaxed_positions_A": [[6.67, 4.56, 7.28], [3.14, 2.93, 7.29], [4.26, 5.13, 6.59], [0.74, 2.36, 6.59], [7.03, 1.24, 8.83], [3.5, 6.25, 8.83], [4.35, 1.27, 8.93], [0.82, 6.22, 8.92], [7.02, 4.98, 11.11], [3.49, 2.51, 11.11], [4.36, 5.01, 11.04], [0.84, 2.48, 11.04], [7.05, 1.25, 13.23], [3.52, 6.25, 13.23], [4.39, 1.25, 13.23], [0.87, 6.25, 13.23], [7.05, 5.0, 15.39], [3.52, 2.5, 15.39], [4.39, 5.0, 15.39], [0.87, 2.5, 15.39], [7.05, 1.25, 17.55], [3.52, 6.25, 17.55], [4.39, 1.25, 17.55], [0.87, 6.25, 17.55], [7.05, 5.0, 19.72], [3.52, 2.5, 19.72], [4.39, 5.0, 19.72], [0.87, 2.5, 19.72], [7.05, 1.25, 21.88], [3.52, 6.25, 21.88], [4.39, 1.25, 21.88], [0.87, 6.25, 21.88], [7.01, 4.92, 23.96], [3.48, 2.57, 23.97], [4.38, 5.04, 24.09], [0.86, 2.45, 24.09], [7.11, 1.17, 26.3], [3.58, 6.3, 26.31], [4.46, 1.27, 26.04], [0.94, 6.21, 26.04], [0.42, 5.26, 28.43], [3.94, 2.21, 28.44], [4.08, 5.22, 28.71], [0.56, 2.25, 28.71], [2.26, 1.85, 41.54], [4.02, 7.48, 41.46], [4.02, 7.47, 39.02], [2.26, 1.85, 39.16], [2.26, 1.85, 36.51], [4.02, 7.47, 36.51], [4.02, 7.46, 33.93], [2.26, 1.84, 33.76], [2.28, 1.84, 31.19], [4.01, 7.63, 31.6], [5.79, 1.85, 41.54], [0.5, 7.48, 41.46], [0.5, 7.47, 39.02], [5.79, 1.85, 39.16], [5.78, 1.85, 36.51], [0.5, 7.47, 36.51], [0.5, 7.49, 33.93], [5.78, 1.85, 33.75], [5.75, 1.87, 31.18], [0.51, 7.32, 31.6], [2.26, 5.59, 41.54], [4.02, 3.73, 41.46], [4.02, 3.72, 39.02], [2.26, 5.6, 39.16], [2.26, 5.6, 36.51], [4.02, 3.72, 36.51], [4.02, 3.74, 33.94], [2.25, 5.61, 33.74], [2.22, 5.59, 31.18], [4.04, 3.54, 31.64], [5.79, 5.59, 41.54], [0.5, 3.73, 41.46], [0.5, 3.72, 39.02], [5.79, 5.6, 39.16], [5.78, 5.6, 36.51], [0.5, 3.72, 36.51], [0.5, 3.71, 33.94], [5.79, 5.61, 33.76], [5.8, 5.6, 31.19], [0.48, 3.91, 31.64]], "largest_force_eV_per_A": 0.072}, "run_times": ["structure search with the learned potential PET-MAD and D3 (84 atoms): 96 s on 16 vCPUs (Intel Xeon).", "r²SCAN+rVV10 potentials and edges of a bulk crystal in our DFT code (4 atoms): 6 s on 16 vCPUs (AMD EPYC).", "HSE06 band edges of a bulk crystal in our DFT code (4 atoms): 26 s on 16 vCPUs (Intel Xeon).", "r²SCAN+rVV10 relaxation of a slab in our DFT code, 2 runs (40 to 84 atoms): 566 to 1,889 s each on 16 vCPUs (Intel Xeon).", "r²SCAN+rVV10 single point of a slab in our DFT code, 2 runs (40 to 84 atoms): 149 to 1,353 s each on 16 vCPUs (Intel Xeon).", "r²SCAN+rVV10 relaxation of a slab in our DFT code (44 atoms): 21 s on 16 vCPUs (AMD EPYC).", "r²SCAN+rVV10 single point of a slab in our DFT code (44 atoms): 83 s on 16 vCPUs (AMD EPYC)."]}